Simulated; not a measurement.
{"title": "O dissolved in Ni₂Al₃, between its sites and at its vacancies", "series": ["Light impurities in Ni₂Al₃, at Al vacancies", "Light impurities in Ni₂Al₃, at Ni vacancies", "Light impurities in Ni₂Al₃, between the sites", "O in intermetallic compounds, at vacancies", "O in intermetallic compounds, between the sites"], "method": "Plane-wave PAW DFT in VASP 6.6.1, in a neutral periodic cell of the ideal crystal, of fixed size, with no spin–orbit coupling. The supercells have no spin, though PBEsol tested the guest's main structures for a moment. The learned potentials PET-MAD-S 1.6 and PET-OMAD-S 1.0 proposed structures and shaped the optimiser's steps, and give none of the values. r²SCAN relaxed them with quicker settings: a coarse 2×2×2 k-mesh, a smearing of 0.2 eV, a cutoff of 400 eV, and softer PAW datasets, some with fewer semicore shells. Those also gave the guest's force constants, by central differences with the host held still. Its final energies are single points at 500 eV, with the recommended or harder datasets, on a 5×5×5 mesh in the coarse mesh's density (Harris's energy), extrapolated from a smearing of 0.1 eV to none. For those each structure was given any symmetry that it had within 0.1 Å, and stretched to those datasets' lattice, which was relaxed at 800 eV. r²SCAN+rVV10, PBEsol and RPBE gave single points at those structures on the coarse mesh, stretched to each one's own lattice (for r²SCAN+rVV10 only to first order, by the pressure), and take r²SCAN's correction for the mesh and its force constants. Each relaxed its own gases and elements.", "search": "Each potential relaxed the guest from starts all over the crystal and within 2.8 Å of each vacancy, and shook the lowest forms. Forms with a neighbour of another element in the vacancy, and the guest at that neighbour's site, were also sought. r²SCAN screened the unlike low ones by single points, and relaxed the likeliest. A lower form can be missed, and the guest meets no other defect or guest. Twenty random cases were searched again, harder and from another seed but with the same potentials. They gave no lower interstitial, and one trap that was 0.04 eV lower. ", "definitions": "A solution energy is that of putting one guest atom in the crystal, in the lowest form found, and is positive where that costs energy. It's static unless it has the zero-point energies, of the guest and the gas alone. At a vacancy the guest may take the empty site or lie beside it, and the removed atom joins its own pure element (face-centred cubic Al; face-centred cubic Ni), so those energies are lower in a crystal that is poor in that element, and the sites are not for one equilibrium. A binding energy is that gained when an interstitial guest meets a vacancy that is already there. A solubility is the guests per host atom in equilibrium with 1 bar of each named gas, for an ideal gas and guests that don't meet. Above about −2 it only says how far the guest's activity must fall for the solution to be dilute, and any compound that the guest forms with the host would cap it. Values at a temperature count the guest's own harmonic vibrations and its equivalent places, but not the host's vibrations, expansion, melting or changes of phase, which can be worth a decade or two. A relaxation volume is the defect's swelling of the crystal at a fixed shape: the rise in the cell's pressure times its volume, over the bulk modulus for an even scaling of the perfect crystal. A free crystal's can differ much where the crystal is anisotropic or its atoms shift under pressure, and a small one even in sign. The strain energy is roughly what the even swelling would release, and hasn't been taken off.", "known_errors": "We found no sound measurement for this sort of guest and host, so these values are unchecked. In tests, a still finer mesh moved solution and binding energies by up to 0.07 eV (6%) in eight cases, harder datasets at 600 eV by up to 0.04 eV (1%) in six, and a self-consistent density moved five solution energies by up to 0.03 eV (1%). Seventeen metals' vacancies were within 3% of a second program's. The fine mesh's own correction can be 0.6 eV (20 to 60%), so the other methods, which borrow it, aren't wholly independent. The cell's size wasn't tested. Relaxation volumes come from the coarse mesh, and were up to 12% off for five interstitials, and probably about 20% for copper's vacancy, though one doubtful test gave 50%.", "host": {"name": "Ni₂Al₃", "structure": "Ni₂Al₃ type", "space_group": "P-3m1 (164)", "r²SCAN lattice constants, Å": [4.002, 4.001, 4.866], "r²SCAN bulk modulus, under a uniform stretch with no relaxation, GPa": 145, "supercell": "90 sites, about 12 Å or more from their images", "formation energy, eV per atom": {"r²SCAN": -0.65, "r²SCAN+rVV10": -0.64, "PBEsol": -0.62, "RPBE": -0.6}, "r²SCAN mean Bader charges, e": {"Ni": -2.64, "Al": 1.76}}, "forms": {"as an interstitial": {"solution energy, eV": {"from O₂ gas": {"static": {"r²SCAN": -2.58, "r²SCAN+rVV10": -2.7, "PBEsol": -2.52, "RPBE": -2.06}, "with zero-point energies": {"r²SCAN": -2.56, "r²SCAN+rVV10": -2.68, "PBEsol": -2.5, "RPBE": -2.03}}, "from H₂O, leaving H₂": {"static": {"r²SCAN": -0.09, "r²SCAN+rVV10": -0.21, "PBEsol": 0.12, "RPBE": 0.31}, "with zero-point energies": {"r²SCAN": -0.32, "r²SCAN+rVV10": -0.45, "PBEsol": -0.11, "RPBE": 0.09}}}, "agreement": "r²SCAN, r²SCAN+rVV10, PBEsol and RPBE put the static solution energy from O₂ gas from -2.70 to -2.06 eV, a spread of 25% of r²SCAN's value.", "log₁₀ of the solubility in this form": {"under O₂": {"100 °C": {"r²SCAN": 30.5, "r²SCAN+rVV10": 32.2, "PBEsol": 29.7, "RPBE": 23.5}, "400 °C": {"r²SCAN": 15.1, "r²SCAN+rVV10": 16.0, "PBEsol": 14.7, "RPBE": 11.2}, "800 °C": {"r²SCAN": 8.0, "r²SCAN+rVV10": 8.6, "PBEsol": 7.8, "RPBE": 5.6}}, "under H₂O and H₂": {"100 °C": {"r²SCAN": 2.2, "r²SCAN+rVV10": 3.9, "PBEsol": -0.6, "RPBE": -3.3}, "400 °C": {"r²SCAN": 0.6, "r²SCAN+rVV10": 1.5, "PBEsol": -1.0, "RPBE": -2.5}, "800 °C": {"r²SCAN": 0.0, "r²SCAN+rVV10": 0.5, "PBEsol": -1.0, "RPBE": -2.0}}}, "r²SCAN's lowest form": {"form": "The guest lies 1.33 Å from the nearest site, which is one of Ni. Site with no atom of its own within 0.7 Å: Ni (1.3 Å from the guest). An atom of Ni (3.2 Å from the guest) lies off the sites, or shares one.", "guest's nearest atoms' distances, Å": {"Al": [1.83, 1.91, 1.98, 2.01]}, "guest's Bader charge, e": -1.8, "guest's Bader volume, Å³": 13.7, "quanta of the guest's vibrations, meV": [31, 49, 62], "relaxation volume, Å³": 1.8, "strain energy of the fixed cell, eV": 0.0, "atoms around the guest (x y z from it, Å)": "Al -0.83 -0.35 1.60; Al 1.19 -1.49 0.08; Al 1.01 0.68 -1.56; Al -0.81 1.84 0.05; Ni 1.19 -1.58 -2.41; Ni 1.13 -1.54 2.54; Ni -2.95 0.81 0.88; Ni -0.87 1.99 -2.39; Ni 3.13 -0.38 -0.94; Ni -0.93 1.93 2.51; Al -0.87 -2.67 -1.77; Al -2.97 -1.58 0.05; Al -2.81 0.74 -1.70; Ni 1.10 3.06 -0.93; Al -0.85 -0.36 -3.29"}}, "at the Al vacancy": {"site": "Al has 2 kinds of site, and its lowest vacancy found is on the Wyckoff site 1a alone, and on the site 2d with the guest, so the binding energy includes that move.", "lone vacancy's formation energy, eV": {"r²SCAN": 3.21, "r²SCAN+rVV10": 3.28, "PBEsol": 3.15, "RPBE": 2.75}, "solution energy, with the making of the vacancy, eV": {"from O₂ gas": {"static": {"r²SCAN": -0.13, "r²SCAN+rVV10": -0.19, "PBEsol": -0.21, "RPBE": 0.01}, "with zero-point energies": {"r²SCAN": -0.11, "r²SCAN+rVV10": -0.16, "PBEsol": -0.18, "RPBE": 0.04}}, "from H₂O, leaving H₂": {"static": {"r²SCAN": 2.35, "r²SCAN+rVV10": 2.3, "PBEsol": 2.43, "RPBE": 2.37}, "with zero-point energies": {"r²SCAN": 2.13, "r²SCAN+rVV10": 2.07, "PBEsol": 2.21, "RPBE": 2.16}}}, "binding energy, eV": {"static": {"r²SCAN": 0.77, "r²SCAN+rVV10": 0.77, "PBEsol": 0.83, "RPBE": 0.68}, "with zero-point energies": {"r²SCAN": 0.76, "r²SCAN+rVV10": 0.77, "PBEsol": 0.83, "RPBE": 0.68}}, "agreement": "r²SCAN, r²SCAN+rVV10, PBEsol and RPBE put the static binding energy from 0.68 to 0.83 eV, a spread of 19% of r²SCAN's value.", "log₁₀ of the vacancies per host atom that would trap half of the guests": {"100 °C": {"r²SCAN": -10.7, "r²SCAN+rVV10": -10.7, "PBEsol": -11.5, "RPBE": -9.5}, "400 °C": {"r²SCAN": -6.0, "r²SCAN+rVV10": -6.1, "PBEsol": -6.5, "RPBE": -5.4}, "800 °C": {"r²SCAN": -3.9, "r²SCAN+rVV10": -3.9, "PBEsol": -4.2, "RPBE": -3.5}}, "in r²SCAN": {"form": "The guest lies 1.17 Å from the nearest site, which is one of Ni. Site with no atom of its own within 0.7 Å: Ni (1.2 Å from the guest). An atom of Ni (3.4 Å from the guest) stands on a site of Al.", "guest's nearest atoms' distances, Å": {"Al": [1.77, 1.9, 1.9]}, "guest's Bader charge, e": -1.77, "guest's Bader volume, Å³": 14.7, "quanta of the guest's vibrations, meV": [30, 56, 69], "relaxation volume, Å³": -2.6, "strain energy of the fixed cell, eV": 0.0, "atoms around the guest (x y z from it, Å)": "Al -0.53 0.31 -1.66; Al -0.39 -1.86 0.04; Al 1.41 1.27 0.04; Al 1.41 -0.81 2.06; Al -2.66 1.53 0.01; Al -0.51 2.49 2.00; Al -2.41 -0.80 2.00; Ni -0.51 -2.03 -2.47; Ni 1.50 1.45 -2.47; Ni 1.59 1.50 2.46; Ni -0.50 -2.13 2.46; Ni -0.51 0.29 3.38"}}, "at the Ni vacancy": {"lone vacancy's formation energy, eV": {"r²SCAN": 2.14, "r²SCAN+rVV10": 2.15, "PBEsol": 2.06, "RPBE": 1.93}, "solution energy, with the making of the vacancy, eV": {"from O₂ gas": {"static": {"r²SCAN": -1.55, "r²SCAN+rVV10": -1.64, "PBEsol": -1.44, "RPBE": -1.08}, "with zero-point energies": {"r²SCAN": -1.53, "r²SCAN+rVV10": -1.62, "PBEsol": -1.42, "RPBE": -1.06}}, "from H₂O, leaving H₂": {"static": {"r²SCAN": 0.94, "r²SCAN+rVV10": 0.85, "PBEsol": 1.2, "RPBE": 1.29}, "with zero-point energies": {"r²SCAN": 0.7, "r²SCAN+rVV10": 0.61, "PBEsol": 0.97, "RPBE": 1.06}}}, "binding energy, eV": {"static": {"r²SCAN": 1.11, "r²SCAN+rVV10": 1.09, "PBEsol": 0.97, "RPBE": 0.95}, "with zero-point energies": {"r²SCAN": 1.12, "r²SCAN+rVV10": 1.09, "PBEsol": 0.98, "RPBE": 0.96}}, "agreement": "r²SCAN, r²SCAN+rVV10, PBEsol and RPBE put the static binding energy from 0.95 to 1.11 eV, a spread of 14% of r²SCAN's value.", "log₁₀ of the vacancies per host atom that would trap half of the guests": {"100 °C": {"r²SCAN": -15.2, "r²SCAN+rVV10": -14.9, "PBEsol": -13.3, "RPBE": -13.1}, "400 °C": {"r²SCAN": -8.5, "r²SCAN+rVV10": -8.3, "PBEsol": -7.5, "RPBE": -7.3}, "800 °C": {"r²SCAN": -5.4, "r²SCAN+rVV10": -5.3, "PBEsol": -4.7, "RPBE": -4.7}}, "in r²SCAN": {"form": "The guest lies 1.25 Å from the nearest site, which is one of Ni. Site with no atom of its own within 0.7 Å: Ni (1.2 Å from the guest).", "guest's nearest atoms' distances, Å": {"Al": [1.81, 1.98, 1.98, 2.07]}, "guest's Bader charge, e": -1.8, "guest's Bader volume, Å³": 14.3, "quanta of the guest's vibrations, meV": [30, 43, 61], "relaxation volume, Å³": 0.0, "strain energy of the fixed cell, eV": 0.0, "atoms around the guest (x y z from it, Å)": "Al 0.00 0.78 1.63; Al 1.94 -0.37 0.06; Al -1.94 -0.37 0.06; Al 0.00 -1.34 -1.58; Ni -2.06 -0.35 -2.40; Ni 2.06 -0.35 -2.40; Ni 2.02 -0.33 2.52; Ni -2.02 -0.33 2.52; Al 0.00 3.30 0.05; Al -1.98 1.98 -1.78; Al 1.98 1.98 -1.78; Al 0.00 0.80 -3.31; Ni 1.99 -2.61 -0.95; Ni -1.99 -2.61 -0.95"}}}, "run_times": ["a perfect crystal, relaxed in r²SCAN in VASP, 4 runs (1 to 5 atoms): 50 to 690 s each on 32 vCPUs (AMD EPYC).", "a perfect crystal, relaxed in PBEsol in VASP, 3 runs (1 to 5 atoms): 27 to 239 s each on 32 vCPUs (AMD EPYC, Intel Xeon).", "a perfect crystal, relaxed in RPBE in VASP, 3 runs (1 to 5 atoms): 27 to 380 s each on 32 vCPUs (AMD EPYC).", "a perfect crystal, relaxed in r²SCAN+rVV10 in VASP, 3 runs (1 to 5 atoms): 52 to 560 s each on 32 vCPUs (AMD EPYC, Intel Xeon).", "a reference gas, relaxed in r²SCAN in VASP, with its vibrations, 3 runs (2 to 3 atoms): 197 to 478 s each on 16 vCPUs (AMD EPYC).", "a reference gas, relaxed in PBEsol in VASP, with its vibrations, 3 runs (2 to 3 atoms): 195 to 297 s each on 16 vCPUs (AMD EPYC, Intel Xeon).", "a reference gas, relaxed in RPBE in VASP, with its vibrations, 3 runs (2 to 3 atoms): 90 to 297 s each on 16 vCPUs (AMD EPYC, Intel Xeon).", "a reference gas, relaxed in r²SCAN+rVV10 in VASP, with its vibrations, 3 runs (2 to 3 atoms): 550 to 1,077 s each on 16 vCPUs (AMD EPYC).", "single points in r²SCAN and r²SCAN+rVV10 in VASP, with Bader charges by critic2, and r²SCAN's levels on the fine mesh, 11 runs (89 to 91 atoms): 1,713 to 4,905 s each on 32 vCPUs (AMD EPYC, Intel Xeon).", "a PBEsol single point in VASP, on the coarse mesh, 11 runs (89 to 91 atoms): 316 to 518 s each on 16 vCPUs (AMD EPYC, Intel Xeon).", "a RPBE single point in VASP, on the coarse mesh, 11 runs (89 to 91 atoms): 296 to 821 s each on 16 vCPUs (AMD EPYC, Intel Xeon).", "a search for forms and paths with the learned potential PET-MAD-S 1.6, which only proposes structures (91 atoms): 3,580 s on 8 vCPUs (AMD EPYC).", "a search for forms and paths with the learned potential PET-OMAD-S 1.0, which only proposes structures (91 atoms): 1,053 s on 8 vCPUs (AMD EPYC).", "the choice of the next runs, with any further paths from the learned potential PET-MAD-S 1.6, 15 runs: 3 to 614 s each on 4 vCPUs (AMD EPYC, Intel Xeon).", "a r²SCAN single point in VASP, to screen a proposed structure, 98 runs (89 to 91 atoms): 319 to 1,929 s each on 16 vCPUs (AMD EPYC, Intel Xeon).", "a r²SCAN relaxation in VASP, with the guest's force constants, 11 runs (90 to 91 atoms): 1,046 to 3,822 s each on 32 vCPUs (AMD EPYC, Intel Xeon).", "a r²SCAN search for a saddle in VASP, with the guest's force constants and a descent to its ends, 8 runs (91 atoms): 1,517 to 4,770 s each on 32 vCPUs (AMD EPYC, Intel Xeon).", "a r²SCAN search for a saddle in VASP, from an elastic band, with the guest's force constants and a descent to its ends (91 atoms): 1,634 s on 32 vCPUs (AMD EPYC).", "PBEsol single points in VASP, with and without spin, 4 runs (90 to 91 atoms): 647 to 1,293 s each on 16 vCPUs (AMD EPYC, Intel Xeon).", "a search for single sites' forms with the learned potential PET-MAD-S 1.6, which only proposes structures, 2 runs (89 atoms): 272 to 618 s each on 4 vCPUs (AMD EPYC).", "a search for single sites' forms with the learned potential PET-OMat-S 1.0, which only proposes structures, 2 runs (89 atoms): 242 to 351 s each on 4 vCPUs (AMD EPYC).", "a r²SCAN relaxation in VASP, 5 runs (89 atoms): 475 to 718 s each on 32 vCPUs (AMD EPYC, Intel Xeon).", "a search for the guest's forms at a vacancy with the learned potential PET-MAD-S 1.6, which only proposes structures, 4 runs (90 atoms): 260 to 397 s each on 8 vCPUs (AMD EPYC, Intel Xeon).", "a search for the guest's forms at a vacancy with the learned potential PET-OMAD-S 1.0, which only proposes structures, 2 runs (90 atoms): 207 to 357 s each on 8 vCPUs (AMD EPYC)."]}